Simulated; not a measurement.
{"material": "F-43m SiC(110) on Fd-3m ZnRh₂O₄(110)", "family": "junctions of semiconductors and insulators", "design": {"substrate": "ZnRh2O4", "film": "SiC", "fit": 1}, "method": "One abrupt interface between two stoichiometric slabs in vacuum, at 0 K, with the film strained to the substrate. Indices are on the axes of each space group's standard setting. Each crystal was relaxed beforehand in r²SCAN+rVV10 in VASP. The learned potential PET-MAD ranked its faces and endings, and with D3 chose the arrangement, and but for magnetic metals and some other magnets set the film's thinning and inner displacements and each slab's far face, which DFT holds as they are. r²SCAN+rVV10 in our DFT code (PAW, 480 eV, dipole correction) relaxed up to 6 Å on each side of the interface, and the same atoms of each slab alone, for up to three pairs of endings. The values are those of the pair with the highest work of separation less the cost of its two cuts, which is the potential's less what the bare slabs gain in DFT. Band edges are those of the unstrained bulk crystals in HSE06, plus any spin–orbit shift from r²SCAN in VASP, lined up by the atoms' potentials in each slab's middle, and followed to the interface along any field there.", "check_against_measurements": {"summary": "The valence offsets were compared with published measurements on 103 pairs, whatever face was measured, and the conduction offsets on 40, many of them derived from measured gaps. They were 0.91 and 0.93 eV off (root mean square). Half of the valence offsets were within 0.38 eV, but 19 missed by over 1 eV, and the worst by 3.9 eV. Sorted afterwards, those with a face that is said to be made neutral by a partly filled plane, or with a warning of a field, did no better than predicting no change, and those with a gap of over 6 eV were about 1.2 eV off. The work and the dipole are unchecked. About a fifth of the library was added after this comparison: most of its magnets, ordered alloys and semimetals, every crystal of over 24 atoms, and those with Pr, Nd or a noble gas.", "properties": {"valence offset": {"bar": "missed, with a mean error in a change of 0.92 eV, against a bar of 0.35 and 1.76 for predicting no change", "least_change_taken_as_resolved": "0.95 eV"}, "conduction offset": {"bar": "missed, with a mean error in a change of 0.70 eV, against a bar of 0.35 and 1.42 for predicting no change", "least_change_taken_as_resolved": "0.95 eV"}}}, "known_limit": "Our DFT code often warns that a k-mesh, which is shifted off Γ, lacks the crystal's symmetry. For 107 bulk crystals with that warning, the HSE06 gaps were within 0.1 eV of VASP's. Its effect on the slabs is untested.", "warnings": ["Nothing tests how far the two crystals would react in time, or whether this interface could be grown. Other faces, endings or oxygen contents can give very different values."], "caution": "Some of these results are doubtful; see the notes after them.", "substrate": {"formula": "ZnRh2O4", "space_group": "Fd-3m", "lattice_lengths_A": [8.506, 8.506, 8.506], "face": "(110)", "cells_in_the_ending": 1, "outer_planes_before_relaxing": "RhO₂, Zn₂Rh₂O₄ at 1.5 Å, Rh₂O₄ at 3.0 Å (the cut goes through a plane of Rh₂O₄, and leaves it partly filled, with RhO₂)", "on_the_relaxed_bare_face": "each element's outermost atom lies at a depth of 0.0 Å for Rh, 0.3 Å for O and 2.0 Å for Zn", "hse06_gap_eV": 2.93, "r2scan_rvv10_gap_without_spin_orbit_coupling_eV": 1.38, "spin_orbit_coupling_included": true, "bare_ionisation_energy_eV": 6.22, "bare_electron_affinity_eV": 3.29}, "film": {"formula": "SiC", "space_group": "F-43m", "lattice_lengths_A": [4.35, 4.35, 4.35], "face": "(110)", "cells_in_the_ending": 1, "outer_planes_before_relaxing": "SiC, SiC at 1.5 Å", "on_the_relaxed_bare_face": "each element's outermost atom lies at a depth of 0.0 Å for C and 0.3 Å for Si", "note": "The lattice lengths are the unstrained crystal's, and the bare levels the strained film's.", "hse06_gap_eV": 2.22, "r2scan_rvv10_gap_without_spin_orbit_coupling_eV": 1.68, "spin_orbit_coupling_included": false, "bare_ionisation_energy_eV": 6.57, "bare_electron_affinity_eV": 4.35}, "fit": "4 cells of SiC(110) on 1 of ZnRh₂O₄(110), with [1-10] along [1-10], in 51.2 Å² and 208 atoms; the film is strained by −2.2% and −2.2% in the plane and +0.9% along its normal", "values": {"valence_offset_eV": 0.6, "conduction_offset_eV": -0.11, "work_of_separation_J_per_m2": 3.37, "shortest_distance_across_A": 1.66, "interface_dipole_eV": 0.94, "alignment": "between types I and II, as the two conduction edges are nearly level"}, "standard_errors": {}, "definitions": {"valence_offset_eV": "The film's valence edge less the substrate's.", "conduction_offset_eV": "The film's conduction edge less the substrate's.", "work_of_separation_J_per_m2": "The energy to part the interface into two relaxed slabs, with the film still strained.", "shortest_distance_across_A": "The shortest distance between an atom of the substrate and one of the film.", "interface_dipole_eV": "How far joining raises the film's levels against the substrate's, from where a common vacuum level puts them."}, "search": ["the learned potential PET-MAD, with D3's dispersion, relaxed 48 placings of 3 pairs of endings, and has a work of separation of 3.47 J/m² for this one", "ZnRh₂O₄ ends, before relaxing and in one cell of its face, in RhO₂, Zn₂Rh₂O₄ at 1.5 Å, Rh₂O₄ at 3.0 Å (the cut goes through a plane of Rh₂O₄, and leaves it partly filled, with RhO₂)", "SiC ends, before relaxing and in one cell of its face, in SiC, SiC at 1.5 Å"], "other_endings": ["in the same DFT with ZnRh₂O₄ ending in ZnRhO₂, Rh₂O₄ at 1.5 Å (the cut goes through a plane of Zn₂Rh₂O₄, and leaves it partly filled, with ZnRhO₂), which ranks 0.22 J/m² behind: valence offset +0.40 eV, conduction offset −0.31 eV, dipole +0.56 eV and work of separation 3.23 J/m², with a bare ionisation energy of 6.41 eV for ZnRh₂O₄ and Si–O nearest across (its joined cell's furthest atom, of Zn, moved 0.59 Å; less sure, for a field in a slab, next to no gap in the joined cell and states deep in a bare slab's gap)", "in the same DFT with ZnRh₂O₄ ending in RhO₂, Zn₂Rh₂O₄ at 1.6 Å (the cut goes through a plane of Rh₂O₄, and leaves it partly filled, with RhO₂), which ranks 0.25 J/m² behind: valence offset +0.60 eV, conduction offset −0.11 eV, dipole +0.24 eV and work of separation 3.14 J/m², with a bare ionisation energy of 6.93 eV for ZnRh₂O₄ and Si–O nearest across (its joined cell's furthest atom, of Zn, moved 0.40 Å; less sure, for a field in a slab, next to no gap in the joined cell and states deep in a bare slab's gap)"], "bonding": "shortest distance across 1.66 Å (Si–O, the film's atom first); contacts within 1.17 times their covalent radii and 0.7 Å of both atoms' shortest: Si–O 3.9 per nm² at 1.66–1.68 Å, C–Rh 3.9 per nm² at 2.17 Å, Si–Rh 2.0 per nm² at 2.37 Å", "structure": {"cell_A": [[6.014, 0.0, 0.0], [0.0, 8.506, 0.0], [0.0, 0.0, 56.0]], "symbols": "Rh O O Zn Zn Rh Rh O O O O O O Rh Rh O O Zn Zn Rh Rh O O O O O O Rh Rh O O Zn Zn Rh Rh O O O O O O Rh Rh O O Zn Zn Rh Rh O O O O O O Rh Rh O O Zn Zn Rh Rh O O O O O O Rh Rh O O Zn Zn Rh Rh O O O O O O Rh Rh O O Zn Zn Rh Rh O O O O O O Rh Rh O O Zn Zn Rh Rh O O O O O O Rh Si C Si C Si C Si C Si C Si C Si C Si C Si C Si C Si C Si C Si C Si C Si C Si C Si C Si C Si C Si C Si C Si C Si C Si C Si C Si C Si C Si C Si C Si C Si C Si C Si C Si C Si C Si C Si C Si C Si C Si C Si C Si C Si C Si C Si C Si C Si C Si C", "substrate_atoms": 112, "positions_from_the_learned_potential_A": [[6.01, 3.13, 6.72], [3.01, 1.21, 7.04], [0.0, 1.22, 6.93], [0.0, 6.81, 8.81], [3.01, 4.03, 8.64], [4.48, 1.06, 8.24], [1.53, 1.06, 8.24], [1.36, 3.16, 8.26], [1.63, 7.59, 8.38], [4.65, 3.16, 8.26], [4.39, 7.59, 8.38], [0.0, 1.15, 9.68], [3.01, 0.99, 9.69], [3.01, 7.47, 9.8], [0.0, 3.19, 9.79], [6.01, 5.24, 9.95], [3.01, 5.41, 9.95], [3.01, 2.09, 11.32], [0.0, 0.04, 11.31], [1.5, 5.32, 11.34], [4.51, 5.32, 11.34], [4.41, 7.36, 11.33], [4.64, 3.26, 11.3], [1.61, 7.36, 11.33], [1.38, 3.26, 11.3], [3.01, 5.4, 12.71], [0.0, 5.23, 12.71], [0.0, 3.19, 12.82], [3.01, 7.44, 12.82], [3.01, 0.98, 12.94], [0.0, 1.15, 12.94], [0.0, 6.38, 14.33], [3.01, 4.25, 14.33], [4.51, 1.06, 14.33], [1.5, 1.06, 14.33], [1.39, 3.11, 14.33], [1.62, 7.52, 14.33], [4.63, 3.11, 14.33], [4.39, 7.52, 14.33], [0.0, 1.15, 15.71], [3.01, 0.98, 15.71], [3.01, 7.44, 15.83], [0.0, 3.19, 15.83], [0.0, 5.23, 15.95], [3.01, 5.4, 15.95], [3.01, 2.13, 17.33], [0.0, 0.0, 17.33], [1.5, 5.32, 17.33], [4.51, 5.32, 17.33], [4.39, 7.36, 17.33], [4.63, 3.27, 17.33], [1.62, 7.36, 17.33], [1.39, 3.27, 17.33], [3.01, 5.4, 18.72], [0.0, 5.23, 18.72], [0.0, 3.19, 18.84], [3.01, 7.44, 18.84], [3.01, 0.98, 18.95], [0.0, 1.15, 18.95], [0.0, 6.38, 20.34], [3.01, 4.25, 20.34], [4.51, 1.06, 20.34], [1.5, 1.06, 20.34], [1.39, 3.11, 20.34], [1.62, 7.52, 20.34], [4.63, 3.11, 20.34], [4.39, 7.52, 20.34], [0.0, 1.15, 21.73], [3.01, 0.98, 21.73], [3.01, 7.44, 21.84], [0.0, 3.19, 21.84], [0.0, 5.23, 21.96], [3.01, 5.4, 21.96], [3.01, 2.13, 23.35], [0.0, 0.0, 23.35], [1.5, 5.32, 23.35], [4.51, 5.32, 23.35], [4.39, 7.36, 23.35], [4.63, 3.27, 23.35], [1.62, 7.36, 23.35], [1.39, 3.27, 23.35], [3.01, 5.4, 24.74], [0.0, 5.23, 24.74], [0.0, 3.19, 24.85], [3.01, 7.44, 24.85], [3.01, 0.98, 24.97], [0.0, 1.15, 24.97], [0.0, 6.36, 26.34], [3.01, 4.26, 26.36], [4.51, 1.07, 26.34], [1.51, 1.07, 26.34], [1.4, 3.11, 26.34], [1.62, 7.52, 26.36], [4.61, 3.11, 26.34], [4.4, 7.52, 26.36], [6.01, 1.18, 27.71], [3.01, 0.96, 27.73], [3.01, 7.43, 27.87], [6.01, 3.21, 27.86], [6.01, 5.28, 28.0], [3.01, 5.39, 28.01], [3.01, 2.4, 29.08], [6.01, 8.25, 28.98], [1.51, 5.26, 29.39], [4.5, 5.26, 29.39], [4.39, 7.39, 29.35], [4.63, 3.3, 29.25], [1.62, 7.4, 29.35], [1.38, 3.3, 29.25], [3.01, 4.99, 30.77], [6.01, 5.13, 30.71], [3.0, 7.76, 30.92], [4.51, 3.8, 49.02], [3.0, 4.64, 49.28], [3.01, 5.7, 47.76], [4.51, 2.51, 47.71], [4.51, 3.58, 46.14], [3.01, 4.66, 46.17], [3.01, 5.7, 44.62], [4.51, 2.53, 44.61], [4.51, 3.58, 43.06], [3.01, 4.66, 43.06], [3.01, 5.71, 41.51], [4.51, 2.53, 41.51], [4.51, 3.58, 39.96], [3.01, 4.66, 39.96], [3.01, 5.71, 38.41], [4.51, 2.53, 38.41], [4.51, 3.59, 36.85], [3.01, 4.65, 36.87], [3.01, 5.68, 35.3], [4.52, 2.57, 35.3], [4.51, 3.56, 33.64], [3.01, 4.62, 33.73], [3.01, 5.74, 32.26], [4.47, 2.36, 32.24], [4.51, 8.05, 49.02], [3.0, 0.39, 49.28], [3.01, 1.45, 47.76], [4.51, 6.76, 47.71], [4.51, 7.84, 46.14], [3.01, 0.41, 46.17], [3.01, 1.45, 44.62], [4.51, 6.78, 44.61], [4.51, 7.83, 43.06], [3.01, 0.41, 43.06], [3.01, 1.45, 41.51], [4.51, 6.79, 41.51], [4.51, 7.83, 39.96], [3.01, 0.41, 39.96], [3.01, 1.45, 38.41], [4.51, 6.79, 38.41], [4.51, 7.83, 36.86], [3.01, 0.41, 36.87], [3.01, 1.5, 35.33], [4.51, 6.75, 35.34], [4.49, 7.84, 33.82], [3.01, 0.4, 33.89], [3.0, 1.3, 32.21], [4.42, 6.89, 32.28], [1.5, 3.8, 49.02], [6.01, 4.64, 49.28], [6.01, 5.7, 47.76], [1.5, 2.51, 47.71], [1.5, 3.58, 46.14], [6.01, 4.66, 46.17], [0.0, 5.7, 44.62], [1.5, 2.53, 44.61], [1.5, 3.58, 43.06], [0.0, 4.66, 43.06], [0.0, 5.71, 41.51], [1.5, 2.53, 41.51], [1.5, 3.58, 39.96], [0.0, 4.66, 39.96], [0.0, 5.71, 38.41], [1.5, 2.53, 38.41], [1.5, 3.59, 36.85], [0.0, 4.66, 36.86], [6.01, 5.68, 35.27], [1.49, 2.57, 35.3], [1.5, 3.57, 33.64], [6.01, 4.7, 33.64], [6.01, 5.97, 32.12], [1.55, 2.36, 32.24], [1.5, 8.05, 49.02], [6.01, 0.39, 49.28], [6.01, 1.45, 47.76], [1.5, 6.76, 47.71], [1.5, 7.84, 46.14], [6.01, 0.41, 46.17], [0.0, 1.45, 44.62], [1.5, 6.78, 44.61], [1.5, 7.83, 43.06], [0.0, 0.41, 43.06], [0.0, 1.45, 41.51], [1.5, 6.79, 41.51], [1.5, 7.83, 39.96], [0.0, 0.41, 39.96], [0.0, 1.45, 38.41], [1.5, 6.79, 38.41], [1.51, 7.83, 36.86], [0.0, 0.4, 36.87], [0.0, 1.48, 35.34], [1.5, 6.75, 35.34], [1.53, 7.85, 33.82], [6.01, 0.37, 33.83], [6.01, 1.59, 32.45], [1.59, 6.89, 32.28]], "relaxed_positions_A": [[6.01, 3.13, 6.72], [3.01, 1.21, 7.04], [0.0, 1.22, 6.93], [0.0, 6.81, 8.81], [3.01, 4.03, 8.64], [4.48, 1.06, 8.24], [1.53, 1.06, 8.24], [1.36, 3.16, 8.26], [1.63, 7.59, 8.38], [4.65, 3.16, 8.26], [4.39, 7.59, 8.38], [0.0, 1.15, 9.68], [3.01, 0.99, 9.69], [3.01, 7.47, 9.8], [0.0, 3.19, 9.79], [6.01, 5.24, 9.95], [3.01, 5.41, 9.95], [3.01, 2.09, 11.32], [0.0, 0.04, 11.31], [1.5, 5.32, 11.34], [4.51, 5.32, 11.34], [4.41, 7.36, 11.33], [4.64, 3.26, 11.3], [1.61, 7.36, 11.33], [1.38, 3.26, 11.3], [3.01, 5.4, 12.71], [0.0, 5.23, 12.71], [0.0, 3.19, 12.82], [3.01, 7.44, 12.82], [3.01, 0.98, 12.94], [0.0, 1.15, 12.94], [0.0, 6.38, 14.33], [3.01, 4.25, 14.33], [4.51, 1.06, 14.33], [1.5, 1.06, 14.33], [1.39, 3.11, 14.33], [1.62, 7.52, 14.33], [4.63, 3.11, 14.33], [4.39, 7.52, 14.33], [0.0, 1.15, 15.71], [3.01, 0.98, 15.71], [3.01, 7.44, 15.83], [0.0, 3.19, 15.83], [0.0, 5.23, 15.95], [3.01, 5.4, 15.95], [3.01, 2.13, 17.33], [0.0, 0.0, 17.33], [1.5, 5.32, 17.33], [4.51, 5.32, 17.33], [4.39, 7.36, 17.33], [4.63, 3.27, 17.33], [1.62, 7.36, 17.33], [1.39, 3.27, 17.33], [3.01, 5.4, 18.72], [0.0, 5.23, 18.72], [0.0, 3.19, 18.84], [3.01, 7.44, 18.84], [3.01, 0.98, 18.95], [0.0, 1.15, 18.95], [0.0, 6.38, 20.34], [3.01, 4.25, 20.34], [4.51, 1.06, 20.34], [1.5, 1.06, 20.34], [1.39, 3.11, 20.34], [1.62, 7.52, 20.34], [4.63, 3.11, 20.34], [4.39, 7.52, 20.34], [0.0, 1.15, 21.73], [3.01, 0.98, 21.73], [3.01, 7.44, 21.84], [0.0, 3.19, 21.84], [0.0, 5.23, 21.96], [3.01, 5.4, 21.96], [3.01, 2.13, 23.35], [0.0, 0.0, 23.35], [1.5, 5.32, 23.35], [4.51, 5.32, 23.35], [4.39, 7.36, 23.35], [4.63, 3.27, 23.35], [1.62, 7.36, 23.35], [1.39, 3.27, 23.35], [3.01, 5.4, 24.74], [0.0, 5.23, 24.74], [0.0, 3.19, 24.85], [3.01, 7.44, 24.85], [3.01, 0.98, 24.97], [0.0, 1.15, 24.97], [0.0, 6.36, 26.34], [3.01, 4.24, 26.37], [4.51, 1.07, 26.35], [1.51, 1.07, 26.35], [1.39, 3.11, 26.35], [1.61, 7.52, 26.34], [4.63, 3.11, 26.35], [4.41, 7.52, 26.34], [6.01, 1.17, 27.72], [3.01, 0.96, 27.73], [3.01, 7.42, 27.84], [6.01, 3.2, 27.9], [6.01, 5.26, 28.0], [3.01, 5.39, 27.99], [3.01, 2.18, 29.33], [6.01, 8.23, 28.97], [1.52, 5.27, 29.38], [4.5, 5.27, 29.38], [4.39, 7.37, 29.3], [4.57, 3.31, 29.2], [1.62, 7.37, 29.3], [1.44, 3.31, 29.2], [3.01, 5.11, 30.76], [6.01, 5.24, 30.7], [3.01, 8.01, 30.85], [4.51, 4.01, 49.02], [3.0, 4.86, 49.27], [3.0, 5.92, 47.75], [4.51, 2.72, 47.7], [4.51, 3.8, 46.13], [3.01, 4.88, 46.16], [3.01, 5.92, 44.61], [4.51, 2.74, 44.6], [4.51, 3.79, 43.06], [3.01, 4.87, 43.06], [3.01, 5.92, 41.51], [4.51, 2.75, 41.51], [4.51, 3.79, 39.96], [3.01, 4.87, 39.96], [3.01, 5.92, 38.4], [4.51, 2.75, 38.4], [4.52, 3.8, 36.85], [3.01, 4.86, 36.86], [3.01, 5.89, 35.3], [4.52, 2.78, 35.28], [4.52, 3.79, 33.65], [3.01, 4.84, 33.72], [3.01, 5.93, 32.23], [4.47, 2.57, 32.23], [4.51, 8.26, 49.02], [3.0, 0.6, 49.27], [3.0, 1.66, 47.75], [4.51, 6.98, 47.7], [4.51, 8.05, 46.13], [3.01, 0.62, 46.16], [3.01, 1.66, 44.61], [4.51, 6.99, 44.6], [4.51, 8.05, 43.06], [3.01, 0.62, 43.06], [3.01, 1.67, 41.51], [4.51, 7.0, 41.51], [4.51, 8.05, 39.96], [3.01, 0.62, 39.96], [3.01, 1.67, 38.4], [4.51, 7.0, 38.4], [4.51, 8.04, 36.85], [3.01, 0.63, 36.86], [3.01, 1.71, 35.32], [4.51, 6.97, 35.32], [4.49, 8.04, 33.79], [3.01, 0.6, 33.87], [3.01, 1.47, 32.17], [4.43, 7.1, 32.21], [1.5, 4.01, 49.02], [6.01, 4.86, 49.27], [6.01, 5.92, 47.75], [1.5, 2.72, 47.7], [1.5, 3.8, 46.13], [6.01, 4.88, 46.16], [0.0, 5.92, 44.61], [1.5, 2.74, 44.6], [1.5, 3.79, 43.06], [0.0, 4.87, 43.06], [-0.0, 5.92, 41.51], [1.5, 2.75, 41.51], [1.5, 3.79, 39.96], [0.0, 4.87, 39.96], [-0.0, 5.92, 38.4], [1.5, 2.75, 38.4], [1.5, 3.8, 36.85], [0.0, 4.87, 36.84], [6.01, 5.9, 35.27], [1.49, 2.78, 35.28], [1.5, 3.79, 33.65], [6.01, 4.93, 33.62], [6.01, 6.15, 32.09], [1.55, 2.57, 32.23], [1.5, 8.26, 49.02], [6.01, 0.6, 49.27], [6.01, 1.66, 47.75], [1.5, 6.98, 47.7], [1.5, 8.05, 46.13], [6.01, 0.62, 46.16], [0.0, 1.66, 44.61], [1.5, 6.99, 44.6], [1.5, 8.05, 43.06], [0.0, 0.62, 43.06], [-0.0, 1.67, 41.51], [1.5, 7.0, 41.51], [1.5, 8.05, 39.96], [0.0, 0.62, 39.96], [-0.0, 1.67, 38.4], [1.5, 7.0, 38.4], [1.51, 8.04, 36.85], [-0.0, 0.62, 36.85], [-0.0, 1.69, 35.32], [1.5, 6.97, 35.32], [1.53, 8.04, 33.79], [6.01, 0.57, 33.79], [6.01, 1.77, 32.41], [1.59, 7.1, 32.21]], "largest_force_eV_per_A": 0.087}, "notes_on_the_results": {"warnings": ["The slab of ZnRh₂O₄ carries a field, by which its levels are put 0.17 eV higher at the interface than in its middle. The values are less sure for that.", "Alone, the slab of ZnRh₂O₄ has states deep in its gap, as a face that isn't fully reconstructed does. Its bare levels, the dipole and the work may therefore be far from a real surface's, and so may the line-up where the crystals hardly bond.", "The joined cell has next to no gap in r²SCAN, so the offsets depend on how the states there are filled."]}, "run_times": ["structure search with the learned potential PET-MAD and D3 (208 atoms): 798 s on 16 vCPUs (AMD EPYC).", "r²SCAN+rVV10 potentials and edges of a bulk crystal in our DFT code, 2 runs (2 to 14 atoms): 6 to 10 s each on 16 vCPUs (AMD EPYC, Intel Xeon).", "HSE06 band edges of a bulk crystal in our DFT code, 2 runs (2 to 14 atoms): 8 to 31 s each on 16 vCPUs (Intel Xeon).", "r²SCAN+rVV10 relaxation of a slab in our DFT code, 7 runs (96 to 208 atoms): 157 to 1,845 s each on 16 vCPUs (AMD EPYC).", "r²SCAN+rVV10 single point of a slab in our DFT code, 7 runs (96 to 208 atoms): 42 to 664 s each on 16 vCPUs (AMD EPYC, Intel Xeon)."]}